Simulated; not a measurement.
{"series": "The size of Cd on a site of Ga in crystals with a gap, at the charge 0", "what_changes": "the host", "about": "These values are gathered from the members' own records, and the series may have further members that aren't given here. A pair of members is compared in the methods that have both. The methods disagree on it if two put it in opposite orders, each by more than any stated margin, and it's otherwise too close to tell if one is within that margin. Signs are counted likewise. A percentage is null where the mean size is within the margin. Agreement between methods doesn't show that they're right.", "quantities": [{"quantity": "the relaxation volume, in Å³", "methods_and_checks": ["Plane-wave PAW DFT, from supercells' stresses, with each method on its own lattice. Against measurements, and as a share of their mean size, HSE06 missed the volumes of 12 dopants in Si, Ge, GaAs and diamond by 20% on average, the pressure shifts of 16 levels in Si, Ge, GaAs and InP by 19%, and the traceless dipoles of 6 defects in Si and diamond by 26%, with every clear sign right. Most of those levels' shifts are largely the band's own. No other host was checked, and so no oxide or nitride."], "members": [{"member": "wurtzite GaN", "HSE06": 8.7, "DD-r²SCAN": 8.7, "r²SCAN": 8.2}, {"member": "β-Ga2O3", "HSE06": 9.9, "DD-r²SCAN": 10.7, "r²SCAN": 9.8}], "agreement": {"margin": 0.7, "all methods": {"on_each_member's_sign": {"agree": 2, "disagree": 0}, "on_each_pair's_order": {"agree": 1, "disagree": 0}}, "DD-r²SCAN against HSE06": {"on_each_member's_sign": {"agree": 2, "disagree": 0}, "on_each_pair's_order": {"agree": 1, "disagree": 0}, "mean_difference": 0.4, "mean_absolute_difference_as_percent_of_the_mean_size": 4.3, "mean_absolute_difference_in_changes_between_members_as_percent_of_their_mean_size": 66.7}, "r²SCAN against HSE06": {"on_each_member's_sign": {"agree": 2, "disagree": 0}, "on_each_pair's_order": {"agree": 1, "disagree": 0}, "mean_difference": -0.3, "mean_absolute_difference_as_percent_of_the_mean_size": 3.2, "mean_absolute_difference_in_changes_between_members_as_percent_of_their_mean_size": 33.3}}}]}